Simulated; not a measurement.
{"formula": "Na3Sr(BO3)2", "space_group": "P-3m1", "property": "magnetic ordering temperature, exchange couplings and magnons", "method": {"name": "r²SCAN linear response, with a classical Monte Carlo", "program": "The DFT code and UppASD 6.0.2"}, "notes": ["These values belong to the calculated collinear order, which may well not be the real one, and another order would have others.", "The spins are turned slightly, with all the electrons free to relax, and the energy is mapped on E = −Σ J e·e over pairs of unit vectors, so a positive J favours parallel spins.", "The Curie–Weiss temperature is much rougher than an ordering temperature, and can have the wrong sign where couplings compete.", "A coupling's neighbours are the number of such pairs that an atom of its first site has, on average.", "The remaining notes are on the crystal's structure and ground state.", "r²SCAN can give a metal moments that are too large, or that the real one lacks, and can choose the wrong order."], "caution": "Some of these results are doubtful; see the notes after them.", "structure": {"cell": {"a": 5.394, "c": 6.571}, "sites": [["Na", "1a", 0, 0, 0], ["Na", "2d", "1/3", "2/3", 0.1756], ["Sr", "1b", 0, 0, 0.5], ["B", "2d", "1/3", "2/3", 0.7606], ["O", "6i", 0.1873, 0.8127, 0.7655]], "relaxed_in": "r²SCAN", "starting_structure": "a guess, made by putting other elements into a known structure and scaling its cell"}, "values": {"curie_temperature_K": 46, "mean_field_temperature_K": 152, "curie_weiss_temperature_K": 152, "model_keeps_the_order": true, "magnon_bandwidth_meV": 696, "spin_wave_stiffness_meV_Å2": 121, "exchange_stiffness_pJ_per_m": 0.29, "mean_spins_with_what_they_induce_μB": {"O": 0.17}, "chief_couplings": [{"pair": "O–O", "distance_Å": 2.36, "neighbours": 2, "J_meV": 15.3}, {"pair": "O–O", "distance_Å": 3.03, "neighbours": 2, "J_meV": 2.8}, {"pair": "O–O", "distance_Å": 3.54, "neighbours": 2, "J_meV": -0.01}, {"pair": "O–O", "distance_Å": 3.9, "neighbours": 2, "J_meV": 0.03}, {"pair": "O–O", "distance_Å": 4.68, "neighbours": 4, "J_meV": 0.13}, {"pair": "O–O", "distance_Å": 5.03, "neighbours": 4, "J_meV": 0.02}, {"pair": "O–O", "distance_Å": 5.39, "neighbours": 4, "J_meV": 0.9}, {"pair": "O–O", "distance_Å": 5.39, "neighbours": 2, "J_meV": 0.0}]}, "ground_state": {"method": "r²SCAN", "program": "dft", "energy_above_hull_meV_per_atom": 112, "magnetic_order": "ferromagnetic", "kind_of_order_is_decided_in_this_method": false}, "notes_on_the_results": {"notes": ["No d or f shell in it has a moment of over 0.25 μB, so the model takes the atoms with the largest moments for its spins. Such moments needn't act as rigid spins, so its temperatures may be far off.", "An oxide or a halide without a gap is often a false metal, whose couplings can be far from the real crystal's.", "In this calculation it is a metal.", "All of one atom's couplings add up to: O +39.4 meV. The model fades them out between 12 and 24 Å, and each sum is of the faded ones, though the chief couplings are given whole.", "In the model this order is stable against every small turn, so no spiral, canting or other order lies lower.", "In one direction its order has next to no stiffness, since its layers or chains are hardly coupled or since couplings cancel, and a lone layer or chain of such spins never quite orders. So the Monte Carlo's figure is only an estimate: the temperature at which the order spreads across the finite sample that was simulated, or across one of its layers. Whether and where the real crystal orders would depend on its anisotropy and on quantum fluctuations, which are left out.", "The magnons are from linear spin-wave theory without anisotropy. Their stiffness is the geometric mean of three principal values that run from 6.6 to 520 meV Å². The higher magnons would be broadened by the electrons' spin flips. The model holds these small moments at a fixed size, so its magnons may be far off.", "The response is on a k-mesh of 486 points, with a smearing of 0.1 eV.", "Moments this small change their size as they turn, which the model leaves out, so the temperatures may be wrong by a factor of two or more.", "A metal's distant couplings converge slowly. In our test on 142 metals of up to 16 atoms, by the force theorem, a k-mesh 1.5 times as fine, with the couplings faded out by 36 Å, changed the mean-field temperature by a median 1%. It changed those stiffnesses and magnon speeds that we would give as values by a median 3%, and one in ten by over 14%, and it reversed the order's stability against small turns in 9 of the metals.", "The remaining notes are on the crystal's structure and ground state.", "The crystal's relaxation moved far from the starting structure.", "The magnetic order is undecided, since a rougher run with opposed spins, which are slight within the atomic spheres, ended near or below parallel spins and wasn't followed up.", "The ground state's Fermi level lies about 0.5 eV below a gap of about 2.8 eV, with 1 hole between them for every 12 atoms. The crystal's carriers and moments are those of holes in its anions' p bands. A functional without exact exchange spreads such holes too far, and so can a hybrid on the same symmetric structure. A real crystal would probably trap them, on single anions or in bonds between two, and not be a magnetic metal."]}, "run_times": {"this_property": ["r²SCAN single point (12 atoms, 100 k-points, spin-polarised, light settings): 12 s on 4 vCPUs (Intel Xeon).", "r²SCAN single point with exchange couplings (12 atoms, 486 k-points, spin-polarised): 10 min on 8 vCPUs (Intel Xeon).", "UppASD, classical Heisenberg Monte Carlo temperature scan with the model's ground state and spin waves (6 spins and 6,234 couplings per cell, supercells of some thousands of spins): 8.7 min on 2 vCPUs (Intel Xeon).", "Together these used 1.7 vCPU-hours."]}}